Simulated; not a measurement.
{"material": "amorphous Al₇₄Si₁₉Ti₇ oxide", "family": "silicate, aluminate and oxynitride glasses", "design": {"Al": 74, "Mg": 0, "Sr": 0, "La": 0, "Y": 0, "Sc": 0, "Ta": 0, "Ti": 7, "nitrogen": 0}, "nominal_atomic_percent": {"Al": 28.14, "Si": 7.22, "Ti": 2.66, "O": 61.98}, "method": "One small cell of this glass, which a learned potential quenched from the melt. r²SCAN in the DFT code relaxed the atoms without spin, in a cell whose volume the potential had set, and HSE06 was run on the result. A gap lies between a cell's highest filled and lowest empty levels at Γ, so tail and defect states count. The formation energy is from the elements' crystals and O₂ and N₂ molecules, with no correction. The quench is many orders of magnitude faster than any real melt's, and the glass has no hydrogen or pores, so a deposited film may be denser or lighter. This composition may crystallise or unmix when it is really melted.", "check_against_measurements": "None of these values has been checked against measurements.", "atoms_in_the_cell": {"Al": 22, "O": 47, "Si": 5, "Ti": 2}, "shows_crystalline_order": false, "formation_energy_ev_per_atom": -3.081, "r2scan_gap_ev": 2.69, "hse06_gap_ev": 4.07, "relaxation": {"converged": true, "steps": 8, "energy_change_ev": -0.105, "largest_force_left_ev_per_angstrom": 0.016}, "structure_from_the_learned_potential": {"cubic_cell_side_angstrom": 9.727, "positions_angstrom": {"Al": [[0.08, 3.625, 7.507], [3.532, 9.5, 2.242], [0.945, 6.068, 9.39], [8.346, 8.327, 9.3], [6.529, 3.191, 1.457], [3.995, 2.698, 3.428], [1.333, 0.201, 0.19], [2.297, 1.406, 5.956], [9.399, 6.925, 2.426], [2.992, 6.588, 6.875], [5.375, 5.566, 2.132], [0.505, 6.195, 5.071], [6.519, 8.249, 1.749], [5.458, 0.581, 5.723], [1.931, 4.008, 5.617], [6.361, 6.054, 9.388], [0.643, 8.619, 7.259], [6.941, 2.408, 4.268], [3.692, 4.699, 8.403], [2.332, 5.435, 2.625], [3.56, 9.472, 8.004], [4.795, 7.464, 4.069]], "O": [[5.692, 8.59, 5.447], [8.813, 5.928, 3.843], [7.057, 7.328, 8.362], [4.312, 6.585, 5.557], [7.233, 6.387, 5.911], [0.165, 7.559, 8.737], [8.739, 9.416, 7.464], [1.383, 7.241, 6.311], [4.42, 0.422, 9.326], [1.018, 6.105, 1.556], [7.61, 2.277, 2.595], [5.57, 6.932, 0.957], [1.769, 5.253, 4.264], [0.177, 4.607, 8.91], [5.241, 3.762, 2.595], [5.033, 8.704, 2.721], [0.247, 4.716, 6.081], [7.423, 1.165, 5.464], [1.819, 9.585, 8.216], [1.584, 1.902, 0.474], [7.124, 4.04, 4.699], [5.275, 5.482, 8.118], [6.832, 9.326, 0.273], [2.304, 8.942, 1.191], [2.796, 9.341, 3.864], [0.533, 7.806, 3.807], [6.403, 2.143, 0.14], [3.714, 3.404, 9.546], [1.443, 2.643, 6.833], [2.591, 6.069, 8.735], [0.368, 0.655, 3.219], [6.719, 4.816, 0.897], [6.379, 0.762, 7.605], [3.856, 6.251, 2.844], [6.27, 6.361, 3.517], [7.616, 9.195, 2.869], [9.316, 0.035, 0.484], [1.098, 0.049, 5.683], [3.745, 1.582, 1.997], [2.734, 2.637, 4.699], [3.838, 0.747, 6.547], [5.268, 1.802, 4.399], [4.074, 7.884, 7.612], [2.648, 3.747, 2.206], [8.54, 2.419, 7.539], [8.2, 7.376, 1.22], [3.09, 4.741, 6.731]], "Si": [[5.968, 0.766, 9.244], [7.348, 5.596, 4.531], [1.2, 9.281, 4.094], [2.879, 2.666, 0.983], [7.952, 1.052, 7.021]], "Ti": [[8.621, 0.664, 2.139], [5.776, 7.14, 6.804]]}}, "structure_relaxed_by_dft": {"cubic_cell_side_angstrom": 9.727, "positions_angstrom": {"Al": [[0.057, 3.643, 7.537], [3.555, 9.479, 2.202], [0.956, 6.068, 9.393], [8.345, 8.313, 9.306], [6.521, 3.185, 1.47], [3.969, 2.701, 3.432], [1.328, 0.214, 0.189], [2.281, 1.421, 6.004], [9.389, 6.911, 2.424], [3.013, 6.584, 6.876], [5.369, 5.563, 2.127], [0.498, 6.188, 5.082], [6.536, 8.22, 1.731], [5.458, 0.598, 5.744], [1.905, 4.003, 5.627], [6.344, 6.043, 9.385], [0.644, 8.611, 7.263], [6.91, 2.432, 4.261], [3.683, 4.693, 8.398], [2.322, 5.451, 2.633], [3.55, 9.465, 8.021], [4.767, 7.495, 4.065]], "O": [[5.681, 8.61, 5.436], [8.806, 5.914, 3.839], [7.056, 7.316, 8.365], [4.353, 6.573, 5.56], [7.224, 6.393, 5.905], [0.164, 7.562, 8.736], [8.749, 9.431, 7.437], [1.381, 7.231, 6.323], [4.42, 0.427, 9.333], [1.017, 6.12, 1.562], [7.604, 2.277, 2.608], [5.545, 6.933, 0.944], [1.778, 5.27, 4.28], [0.166, 4.614, 8.94], [5.241, 3.762, 2.627], [5.082, 8.73, 2.707], [0.234, 4.72, 6.095], [7.404, 1.194, 5.469], [1.806, 9.61, 8.199], [1.573, 1.915, 0.467], [7.12, 4.059, 4.709], [5.265, 5.484, 8.105], [6.83, 9.31, 0.259], [2.338, 8.946, 1.136], [2.846, 9.192, 3.831], [0.534, 7.784, 3.817], [6.397, 2.136, 0.148], [3.697, 3.421, 9.565], [1.426, 2.662, 6.858], [2.597, 6.073, 8.741], [0.466, 0.617, 3.17], [6.682, 4.807, 0.904], [6.383, 0.752, 7.61], [3.855, 6.262, 2.842], [6.281, 6.383, 3.488], [7.704, 9.188, 2.82], [9.311, 0.018, 0.504], [1.127, 0.046, 5.647], [3.709, 1.579, 2.015], [2.706, 2.622, 4.707], [3.834, 0.761, 6.565], [5.247, 1.806, 4.412], [4.078, 7.899, 7.587], [2.652, 3.761, 2.213], [8.521, 2.428, 7.559], [8.188, 7.333, 1.209], [3.065, 4.741, 6.733]], "Si": [[5.972, 0.758, 9.249], [7.331, 5.612, 4.513], [1.251, 9.236, 4.084], [2.86, 2.671, 0.994], [7.95, 1.07, 7.018]], "Ti": [[8.684, 0.696, 2.155], [5.792, 7.167, 6.796]]}}, "run_times": ["a learned potential's quench at 7 K/ps in LAMMPS, 4 melts to a run, 4 runs (397 to 400 atoms): 2,873 to 3,052 s each on 4 vCPUs (Intel Xeon).", "a learned potential's quench of 6 small cells in LAMMPS (79 atoms): 176 s on 4 vCPUs (AMD EPYC).", "r²SCAN relaxation, 6 runs (76 to 79 atoms): 17 to 47 s each on 16 vCPUs (AMD EPYC, Intel Xeon).", "r²SCAN single point, 6 runs (76 to 79 atoms): 5 to 8 s each on 16 vCPUs (AMD EPYC, Intel Xeon).", "HSE06 single point, 6 runs (76 to 79 atoms): 15 to 28 s each on 16 vCPUs (AMD EPYC, Intel Xeon)."]}